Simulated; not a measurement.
{"material": "Fm-3m TiC(100) on P4/nmm PrOBr(001)", "family": "metals on semiconductors and insulators", "design": {"substrate": "PrOBr", "film": "TiC", "fit": 1}, "method": "One abrupt interface between two stoichiometric slabs in vacuum, at 0 K, with the film strained to the substrate. Indices are on the axes of each space group's standard setting. Each crystal was relaxed beforehand in r²SCAN+rVV10 in VASP. The learned potential PET-MAD ranked its faces and endings, and with D3 chose the arrangement, and but for magnetic metals and some other magnets set the film's thinning and inner displacements and each slab's far face, which DFT holds as they are. r²SCAN+rVV10 in our DFT code (PAW, 480 eV, dipole correction) relaxed up to 6 Å on each side of the interface, and the same atoms of each slab alone, for up to three pairs of endings. The values are those of the pair with the highest work of separation less the cost of its two cuts, which is the potential's less what the bare slabs gain in DFT. Band edges are those of the unstrained bulk crystals in HSE06, plus any spin–orbit shift from r²SCAN in VASP, lined up by the atoms' potentials in each slab's middle, and followed to the interface along any field there.", "check_against_measurements": {"summary": "The barriers were compared with published measurements on 249 pairs, whatever face was measured and with a pair's two barriers related by its measured gap, and were 0.45 eV off for electrons and 0.53 for holes (root mean square), with the largest misses on wide gaps. Their differences between two substrates under one metal beat predicting none, though for electrons only narrowly without the gaps of over 5 eV, but those between two metals on one substrate didn't: they were 0.44 eV off against 0.38, though 70% of those measured at 0.2 eV or more had the right sign. The works were compared with those of 62 pairs, mostly from liquid drops on ceramics or glass and then raised by 28% (the median by which the solid metals' calculated surface energies exceed their liquids' measured surface tensions), and were 0.76 J/m² too high on average, most of all on nitrides, SiC and diamond, and their differences were worse than predicting none (1.04 against 0.54 J/m²). The dipole is unchecked. Where two metals' barriers were calculated to differ by 0.65 eV or more, the measured difference was typically a third of that, so a ranking of metals is the calculation's, and may not hold in real contacts. The 25 electron barriers that were calculated at 0.6 eV or less, with 1.5 eV or more for holes, were 0.5 eV too low on average. About a fifth of the library was added after this comparison: most of its magnets, ordered alloys and semimetals, every crystal of over 24 atoms, and those with Pr, Nd or a noble gas. Eleven electron barriers with those metals, seven of them Cr's, were then 0.77 eV off, or 0.43 without Cr on BN, which was 2.2 eV too low. Three more were stopped unfinished.", "properties": {"electron barrier": {"bar": "missed, with an error in a change of substrate of 0.63 eV, against a bar of 0.40 and 1.31 for predicting no change", "least_change_taken_as_resolved": "0.65 eV"}, "hole barrier": {"bar": "missed, with an error in a change of substrate of 0.80 eV, against a bar of 0.40 and 1.71 for predicting no change", "least_change_taken_as_resolved": "0.8 eV"}}, "failed": {"a barrier's change between two metals on one substrate": "an error of 0.44 eV, against a bar of 0.40 and 0.38 for predicting no change", "work of separation": "an error in a change of 1.04 J/m², against a bar of 0.45 and 0.54 for predicting no change"}}, "warnings": ["The 4f electrons of Pr are held in the core, as for a trivalent atom, by pslibrary's PAW files with an added f projector that was set by agreement with VASP.", "In real PrOBr, 4f levels can lie inside this gap, which may then be narrower by over 1 eV, with a higher valence edge, and neither code has them.", "Nothing tests how far the two crystals would react in time, or whether this interface could be grown. Other faces, endings or oxygen contents can give very different values."], "caution": "Some of these results are doubtful; see the notes after them.", "substrate": {"formula": "PrOBr", "space_group": "P4/nmm", "lattice_lengths_A": [4.102, 4.102, 7.367], "face": "(001)", "cells_in_the_ending": 1, "outer_planes_before_relaxing": "Br, Pr at 1.5 Å, O₂ at 2.7 Å", "on_the_relaxed_bare_face": "each element's outermost atom lies at a depth of 0.0 Å for Br, 1.6 Å for Pr and 2.8 Å for O", "hse06_gap_eV": 5.38, "r2scan_rvv10_gap_without_spin_orbit_coupling_eV": 4.8, "spin_orbit_coupling_included": true, "bare_ionisation_energy_eV": 7.69, "bare_electron_affinity_eV": 2.31}, "film": {"formula": "TiC", "space_group": "Fm-3m", "lattice_lengths_A": [4.326, 4.326, 4.326], "face": "(100)", "cells_in_the_ending": 1, "outer_planes_before_relaxing": "TiC, TiC at 2.2 Å", "on_the_relaxed_bare_face": "each element's outermost atom lies at a depth of 0.0 Å for C and 0.1 Å for Ti", "note": "The lattice lengths are the unstrained crystal's, and the bare levels the strained film's.", "bare_work_function_eV": 4.56}, "fit": "9 cells of TiC(100) on 5 of PrOBr(001), with [01-1] along [120], in 84.1 Å² and 198 atoms; the film is strained by +0.0% and +0.0% in the plane and +0.2% along its normal", "values": {"electron_barrier_eV": 2.04, "hole_barrier_eV": 3.33, "work_of_separation_J_per_m2": 0.3, "shortest_distance_across_A": 3.34, "interface_dipole_eV": 0.21}, "standard_errors": {}, "definitions": {"electron_barrier_eV": "The substrate's conduction edge less the Fermi level.", "hole_barrier_eV": "The Fermi level less the substrate's valence edge.", "work_of_separation_J_per_m2": "The energy to part the interface into two relaxed slabs, with the film still strained.", "shortest_distance_across_A": "The shortest distance between an atom of the substrate and one of the film.", "interface_dipole_eV": "How far joining raises the film's levels against the substrate's, from where a common vacuum level puts them."}, "search": ["the learned potential PET-MAD, with D3's dispersion, relaxed 32 placings, and has a work of separation of 0.40 J/m² for this one", "PrOBr ends, before relaxing and in one cell of its face, in Br, Pr at 1.5 Å, O₂ at 2.7 Å", "TiC ends, before relaxing and in one cell of its face, in TiC, TiC at 2.2 Å", "the potential has no spin, and was given La in place of Pr"], "other_endings": [], "bonding": "shortest distance across 3.34 Å (C–Br, the film's atom first); contacts within 1.17 times their covalent radii and 0.7 Å of both atoms' shortest: none", "structure": {"cell_A": [[4.102, 8.205, 0.0], [-8.205, 4.102, 0.0], [0.0, 0.0, 48.0]], "symbols": "Br Pr O O Pr Br Br Pr O O Pr Br Br Pr O O Pr Br Br Pr O O Pr Br Br Pr O O Pr Br Br Pr O O Pr Br Br Pr O O Pr Br Br Pr O O Pr Br Br Pr O O Pr Br Br Pr O O Pr Br Br Pr O O Pr Br Br Pr O O Pr Br Br Pr O O Pr Br Br Pr O O Pr Br Br Pr O O Pr Br Ti C Ti C Ti C Ti C Ti C Ti C Ti C Ti C Ti C Ti C Ti C Ti C Ti C Ti C Ti C Ti C Ti C Ti C Ti C Ti C Ti C Ti C Ti C Ti C Ti C Ti C Ti C Ti C Ti C Ti C Ti C Ti C Ti C Ti C Ti C Ti C Ti C Ti C Ti C Ti C Ti C Ti C Ti C Ti C Ti C Ti C Ti C Ti C Ti C Ti C Ti C Ti C Ti C Ti C", "substrate_atoms": 90, "positions_from_the_learned_potential_A": [[-2.05, 4.1, 6.93], [-4.1, 6.15, 8.54], [-4.1, 4.1, 9.75], [-2.05, 6.15, 9.75], [-2.05, 4.1, 10.97], [-4.1, 6.15, 12.48], [-2.05, 4.1, 14.49], [-4.1, 6.15, 15.98], [-4.1, 4.1, 17.17], [-2.05, 6.15, 17.17], [-2.05, 4.1, 18.35], [-4.1, 6.15, 19.85], [-2.05, 4.1, 21.86], [-4.1, 6.16, 23.33], [-4.1, 4.12, 24.57], [-2.05, 6.15, 24.56], [-2.05, 4.11, 25.77], [-4.0, 6.29, 27.37], [-2.05, 8.21, 6.93], [-4.1, 10.25, 8.54], [-4.1, 8.21, 9.75], [-2.05, 10.26, 9.75], [-2.05, 8.21, 10.97], [-4.1, 10.26, 12.48], [-2.05, 8.2, 14.49], [-4.1, 10.26, 15.98], [-4.1, 8.2, 17.17], [-2.05, 10.26, 17.17], [-2.05, 8.2, 18.35], [-4.1, 10.26, 19.85], [-2.05, 8.2, 21.86], [-4.11, 10.25, 23.33], [-4.1, 8.21, 24.58], [-2.06, 10.25, 24.57], [-2.05, 8.19, 25.77], [-4.23, 10.36, 27.38], [-6.15, 4.1, 6.93], [0.0, 2.05, 8.54], [-8.2, 4.1, 9.75], [-6.15, 6.15, 9.75], [-6.15, 4.1, 10.97], [-0.0, 2.05, 12.48], [-6.15, 4.1, 14.49], [-0.0, 2.05, 15.98], [0.0, 0.0, 17.17], [-6.15, 6.15, 17.17], [-6.15, 4.1, 18.35], [-0.0, 2.05, 19.85], [-6.15, 4.1, 21.86], [0.0, 2.06, 23.33], [-8.2, 4.1, 24.56], [-6.14, 6.15, 24.58], [-6.16, 4.1, 25.77], [0.14, 1.95, 27.37], [2.05, 4.1, 6.93], [0.0, 6.15, 8.54], [0.01, 4.1, 9.75], [2.06, 6.15, 9.75], [2.05, 4.1, 10.97], [-0.0, 6.15, 12.48], [2.05, 4.1, 14.49], [-0.0, 6.15, 15.98], [-0.0, 4.1, 17.17], [2.05, 6.15, 17.17], [2.05, 4.1, 18.35], [-0.0, 6.15, 19.85], [2.05, 4.1, 21.86], [0.0, 6.15, 23.33], [0.01, 4.09, 24.58], [2.05, 6.15, 24.58], [-6.15, 8.2, 25.77], [-0.1, 6.02, 27.37], [2.05, 8.21, 6.93], [-4.1, 2.05, 8.54], [0.01, 8.21, 9.75], [-2.05, 2.05, 9.75], [2.05, 8.21, 10.97], [-4.1, 2.05, 12.48], [2.05, 8.2, 14.49], [-4.1, 2.05, 15.98], [-0.0, 8.2, 17.17], [-2.05, 2.05, 17.17], [2.05, 8.2, 18.35], [-4.1, 2.05, 19.85], [2.05, 8.2, 21.86], [0.0, 10.25, 23.35], [0.01, 8.19, 24.57], [-2.03, 2.05, 24.57], [2.06, 8.21, 25.77], [0.0, 10.25, 27.21], [-4.09, 8.89, 40.97], [-6.14, 8.21, 41.07], [-6.14, 8.21, 38.88], [-4.09, 8.89, 38.89], [-4.09, 8.89, 36.73], [-6.14, 8.21, 36.74], [-6.14, 8.21, 34.58], [-4.09, 8.89, 34.57], [-4.09, 8.89, 32.43], [-6.14, 8.21, 32.43], [-6.14, 8.21, 30.37], [-4.09, 8.87, 30.27], [-6.83, 3.42, 40.97], [-4.77, 10.94, 41.07], [-4.77, 10.94, 38.88], [-6.83, 3.42, 38.89], [-6.82, 3.42, 36.73], [-4.77, 10.94, 36.74], [-4.77, 10.95, 34.57], [-6.83, 3.42, 34.57], [-6.83, 3.43, 32.42], [-4.77, 10.94, 32.39], [-4.78, 10.93, 30.29], [-6.81, 3.43, 30.21], [-5.46, 6.16, 40.97], [-7.51, 5.47, 41.07], [-7.51, 5.47, 38.88], [-5.46, 6.16, 38.89], [-5.46, 6.16, 36.73], [-7.51, 5.47, 36.74], [-7.51, 5.47, 34.57], [-5.46, 6.16, 34.57], [-5.46, 6.16, 32.42], [-7.52, 5.47, 32.39], [-7.51, 5.49, 30.29], [-5.48, 6.16, 30.27], [-1.36, 7.52, 40.97], [-3.41, 6.84, 41.07], [-3.41, 6.84, 38.88], [-1.36, 7.52, 38.89], [-1.36, 7.52, 36.73], [-3.41, 6.84, 36.74], [-3.41, 6.84, 34.57], [-1.36, 7.52, 34.57], [-1.36, 7.52, 32.42], [-3.41, 6.83, 32.39], [-3.42, 6.84, 30.29], [-1.37, 7.54, 30.22], [-4.09, 2.05, 40.97], [-2.04, 9.58, 41.07], [-2.04, 9.58, 38.88], [-4.09, 2.05, 38.89], [-4.09, 2.06, 36.73], [-2.04, 9.57, 36.74], [-2.04, 9.58, 34.58], [-4.09, 2.05, 34.58], [-4.09, 2.06, 32.44], [-2.04, 9.57, 32.42], [-2.03, 9.58, 30.35], [-4.09, 2.06, 30.32], [-2.72, 4.79, 40.97], [-4.77, 4.11, 41.07], [-4.77, 4.11, 38.88], [-2.72, 4.79, 38.89], [-2.72, 4.79, 36.73], [-4.77, 4.1, 36.74], [-4.77, 4.11, 34.58], [-2.72, 4.79, 34.57], [-2.72, 4.8, 32.42], [-4.78, 4.11, 32.42], [-4.78, 4.1, 30.35], [-2.71, 4.78, 30.21], [1.38, 6.16, 40.97], [-0.67, 5.47, 41.07], [-0.67, 5.47, 38.88], [1.38, 6.16, 38.89], [1.38, 6.16, 36.73], [-0.67, 5.47, 36.74], [-0.67, 5.48, 34.57], [1.38, 6.16, 34.57], [1.38, 6.16, 32.43], [-0.67, 5.48, 32.39], [-0.66, 5.47, 30.29], [1.4, 6.16, 30.27], [-1.36, 0.69, 40.97], [0.7, 8.21, 41.07], [0.7, 8.21, 38.88], [-1.36, 0.69, 38.89], [-1.36, 0.69, 36.73], [0.7, 8.21, 36.74], [0.7, 8.21, 34.58], [-1.35, 0.69, 34.57], [-1.35, 0.68, 32.42], [0.69, 8.21, 32.42], [0.7, 8.22, 30.35], [2.73, 8.88, 30.21], [0.01, 3.42, 40.97], [-2.04, 2.74, 41.07], [-2.04, 2.74, 38.88], [0.01, 3.42, 38.89], [0.01, 3.42, 36.73], [-2.04, 2.74, 36.74], [-2.04, 2.74, 34.58], [0.01, 3.42, 34.57], [0.01, 3.43, 32.43], [-2.04, 2.74, 32.42], [-2.05, 2.74, 30.35], [0.01, 3.45, 30.27]], "relaxed_positions_A": [[-2.05, 4.1, 6.93], [-4.1, 6.15, 8.54], [-4.1, 4.1, 9.75], [-2.05, 6.15, 9.75], [-2.05, 4.1, 10.97], [-4.1, 6.15, 12.48], [-2.05, 4.1, 14.49], [-4.1, 6.15, 15.98], [-4.1, 4.1, 17.17], [-2.05, 6.15, 17.17], [-2.05, 4.1, 18.35], [-4.1, 6.15, 19.85], [-2.05, 4.1, 21.86], [-4.1, 6.15, 23.35], [-4.1, 4.11, 24.55], [-2.05, 6.15, 24.53], [-2.05, 4.11, 25.73], [-4.05, 6.22, 27.32], [-2.05, 8.21, 6.93], [-4.1, 10.25, 8.54], [-4.1, 8.21, 9.75], [-2.05, 10.26, 9.75], [-2.05, 8.21, 10.97], [-4.1, 10.26, 12.48], [-2.05, 8.2, 14.49], [-4.1, 10.26, 15.98], [-4.1, 8.2, 17.17], [-2.05, 10.26, 17.17], [-2.05, 8.2, 18.35], [-4.1, 10.26, 19.85], [-2.05, 8.2, 21.86], [-4.1, 10.26, 23.35], [-4.1, 8.21, 24.54], [-2.06, 10.26, 24.55], [-2.05, 8.2, 25.73], [-4.17, 10.31, 27.32], [-6.15, 4.1, 6.93], [0.0, 2.05, 8.54], [-8.2, 4.1, 9.75], [-6.15, 6.15, 9.75], [-6.15, 4.1, 10.97], [0.0, 2.05, 12.48], [-6.15, 4.1, 14.49], [0.0, 2.05, 15.98], [0.0, 0.0, 17.17], [-6.15, 6.15, 17.17], [-6.15, 4.1, 18.35], [0.0, 2.05, 19.85], [-6.15, 4.1, 21.86], [0.0, 2.05, 23.35], [-8.2, 4.1, 24.53], [-6.15, 6.15, 24.54], [-6.16, 4.11, 25.73], [0.06, 2.0, 27.32], [2.05, 4.1, 6.93], [0.0, 6.15, 8.54], [0.01, 4.1, 9.75], [2.06, 6.15, 9.75], [2.05, 4.1, 10.97], [0.0, 6.15, 12.48], [2.05, 4.1, 14.49], [0.0, 6.15, 15.98], [0.0, 4.1, 17.17], [2.05, 6.15, 17.17], [2.05, 4.1, 18.35], [0.0, 6.15, 19.85], [2.05, 4.1, 21.86], [0.0, 6.15, 23.35], [-0.0, 4.1, 24.54], [2.05, 6.15, 24.54], [-6.15, 8.2, 25.73], [-0.05, 6.09, 27.32], [2.05, 8.21, 6.93], [-4.1, 2.05, 8.54], [0.01, 8.21, 9.75], [-2.05, 2.05, 9.75], [2.05, 8.21, 10.97], [-4.1, 2.05, 12.48], [2.05, 8.2, 14.49], [-4.1, 2.05, 15.98], [0.0, 8.2, 17.17], [-2.05, 2.05, 17.17], [2.05, 8.2, 18.35], [-4.1, 2.05, 19.85], [2.05, 8.2, 21.86], [0.0, 10.26, 23.38], [-0.0, 8.19, 24.55], [-2.04, 2.05, 24.55], [2.06, 8.2, 25.73], [-0.0, 10.26, 27.24], [-4.09, 8.89, 41.27], [-6.14, 8.21, 41.37], [-6.14, 8.21, 39.18], [-4.09, 8.89, 39.2], [-4.09, 8.89, 37.03], [-6.14, 8.21, 37.04], [-6.14, 8.21, 34.88], [-4.09, 8.89, 34.87], [-4.09, 8.89, 32.73], [-6.14, 8.21, 32.71], [-6.14, 8.21, 30.65], [-4.09, 8.88, 30.55], [-6.83, 3.42, 41.27], [-4.77, 10.94, 41.37], [-4.77, 10.95, 39.18], [-6.83, 3.42, 39.2], [-6.83, 3.42, 37.03], [-4.77, 10.94, 37.04], [-4.77, 10.94, 34.88], [-6.82, 3.42, 34.87], [-6.83, 3.43, 32.72], [-4.77, 10.95, 32.7], [-4.77, 10.94, 30.61], [-6.82, 3.43, 30.52], [-5.46, 6.16, 41.27], [-7.51, 5.48, 41.37], [-7.51, 5.48, 39.18], [-5.46, 6.16, 39.2], [-5.46, 6.16, 37.03], [-7.51, 5.47, 37.04], [-7.51, 5.47, 34.88], [-5.46, 6.16, 34.87], [-5.46, 6.16, 32.73], [-7.51, 5.47, 32.7], [-7.51, 5.48, 30.61], [-5.47, 6.16, 30.55], [-1.36, 7.53, 41.27], [-3.41, 6.84, 41.37], [-3.41, 6.84, 39.18], [-1.36, 7.53, 39.2], [-1.36, 7.53, 37.03], [-3.41, 6.84, 37.04], [-3.41, 6.84, 34.88], [-1.36, 7.53, 34.87], [-1.36, 7.52, 32.72], [-3.4, 6.84, 32.7], [-3.41, 6.84, 30.61], [-1.36, 7.54, 30.52], [-4.09, 2.06, 41.27], [-2.04, 9.58, 41.37], [-2.04, 9.58, 39.18], [-4.09, 2.06, 39.2], [-4.09, 2.06, 37.03], [-2.04, 9.58, 37.04], [-2.04, 9.58, 34.88], [-4.09, 2.06, 34.87], [-4.09, 2.06, 32.74], [-2.04, 9.58, 32.71], [-2.03, 9.58, 30.64], [-4.09, 2.06, 30.58], [-2.72, 4.79, 41.27], [-4.77, 4.11, 41.37], [-4.77, 4.11, 39.18], [-2.72, 4.79, 39.2], [-2.72, 4.79, 37.03], [-4.77, 4.11, 37.04], [-4.77, 4.11, 34.88], [-2.72, 4.79, 34.87], [-2.72, 4.8, 32.72], [-4.77, 4.11, 32.71], [-4.78, 4.1, 30.64], [-2.72, 4.78, 30.52], [1.38, 6.16, 41.27], [-0.67, 5.48, 41.37], [-0.67, 5.48, 39.18], [1.38, 6.16, 39.2], [1.38, 6.16, 37.03], [-0.67, 5.47, 37.04], [-0.67, 5.47, 34.88], [1.38, 6.16, 34.87], [1.38, 6.16, 32.73], [-0.67, 5.48, 32.7], [-0.66, 5.47, 30.61], [1.39, 6.16, 30.55], [-1.36, 0.69, 41.27], [0.7, 8.21, 41.37], [0.7, 8.21, 39.18], [-1.36, 0.69, 39.2], [-1.36, 0.69, 37.03], [0.7, 8.21, 37.04], [0.7, 8.21, 34.88], [-1.36, 0.69, 34.87], [-1.35, 0.69, 32.72], [0.7, 8.21, 32.71], [0.7, 8.21, 30.64], [2.74, 8.89, 30.52], [0.01, 3.42, 41.27], [-2.04, 2.74, 41.37], [-2.04, 2.74, 39.18], [0.01, 3.42, 39.2], [0.01, 3.42, 37.03], [-2.04, 2.74, 37.04], [-2.04, 2.74, 34.88], [0.01, 3.42, 34.87], [0.01, 3.42, 32.73], [-2.04, 2.74, 32.71], [-2.04, 2.74, 30.64], [0.01, 3.43, 30.55]], "largest_force_eV_per_A": 0.055}, "notes_on_the_results": {"known_limit": "Against measurements of liquid metals on crystals with a gap, this method's works of separation did worse than predicting no change. They are those of ideal, clean faces, and can be many times the measured ones, above all on diamond, SiC and nitrides. "}, "run_times": ["structure search with the learned potential PET-MAD and D3 (198 atoms): 209 s on 16 vCPUs (AMD EPYC).", "r²SCAN+rVV10 potentials and edges of a bulk crystal in our DFT code (6 atoms): 11 s on 16 vCPUs (AMD EPYC).", "HSE06 band edges of a bulk crystal in our DFT code (6 atoms): 23 s on 16 vCPUs (AMD EPYC).", "r²SCAN+rVV10 relaxation of a slab in our DFT code, 3 runs (90 to 198 atoms): 77 to 790 s each on 16 vCPUs (AMD EPYC, Intel Xeon).", "r²SCAN+rVV10 single point of a slab in our DFT code (198 atoms): 570 s on 60 vCPUs (Intel Xeon).", "r²SCAN+rVV10 single point of a slab in our DFT code, 2 runs (90 to 108 atoms): 80 to 119 s each on 16 vCPUs (AMD EPYC)."]}